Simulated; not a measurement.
{"formula": "Sc13Zr3", "space_group": "Amm2", "property": "magnetic ground state among collinear orders", "method": {"name": "r²SCAN", "program": "dft", "known_error": "On metals with no moment on V to Ni or in an f shell in our tests, it told rightly whether a magnet has a net moment or is an antiferromagnet in 4 of 7, gave moments to 7 of 18 that have no magnetic order, and made weak magnets' moments several times too large. Its competing phases and elements may have used any of our builds. Put on one zero, their energies agreed within 0.13 meV per atom in nine of ten, but about one magnetic run in fifty ended in another state."}, "notes": ["The moments are spins alone, and a site's is that within a sphere whose radius is about 0.4 of its atom's shortest bond.", "A label such as Sc1 counts that element's sites, in the structure's order.", "The polarisation is averaged over about 0.1 eV.", "r²SCAN can give a metal moments that are too large, or that the real one lacks, and can choose the wrong order."], "caution": "Some of these results are doubtful; see the notes after them.", "structure": {"cell": {"a": 6.584, "b": 10.505, "c": 11.369}, "sites": [["Sc", "2a", 0, 0, -0.0004], ["Sc", "2a", 0, 0, 0.4973], ["Sc", "2b", 0.5, 0, 0], ["Sc", "4c", 0.2515, 0, 0.748], ["Sc", "4d", 0, 0.2433, 0.1672], ["Sc", "4e", 0.5, 0.2459, 0.1647], ["Sc", "8f", 0.2526, 0.2431, 0.415], ["Zr", "2b", 0.5, 0, 0.4984], ["Zr", "4c", 0.2522, 0, 0.248]], "relaxed_in": "r²SCAN", "starting_structure": "a guess, made by putting other elements into another crystal's structure, and relaxing or resizing it with learned potentials"}, "values": {"magnetic_order": "ferromagnetic", "kind_of_order_is_decided_in_this_method": true, "net_moment_μB_per_formula_unit": 6.83, "magnetisation_T": 0.2, "site_moments_μB": {"Sc1": 0.34, "Sc2": 0.22, "Sc3": 0.39, "Sc4": 0.51, "Sc5": 0.31, "Sc6": 0.26, "Sc7": 0.33, "Zr1": 0.07, "Zr2": -0.1}, "spin_polarisation_at_fermi_level_percent": 9, "list_of_orders": [{"order": "parallel spins", "energy_meV_per_magnetic_atom": 0}, {"order": "spins opposed in all of the Sc7–Zr1 pairs at 3.17 Å and none of the Sc4–Sc7 pairs at 3.30 Å (0.4 μB on only 62% of the Sc and 0.2 μB on Zr)", "energy_meV_per_magnetic_atom": 6.6}, {"order": "spins opposed in all of the Sc1–Sc5 pairs at 3.19 Å and all of the Sc2–Sc5 pairs at 4.54 Å (0.2 to 0.5 μB on only 62% of the Sc)", "energy_meV_per_magnetic_atom": 14.3}]}, "ground_state": {"method": "r²SCAN", "program": "dft", "energy_above_hull_meV_per_atom": 7}, "notes_on_the_results": {"notes": ["By their coarse meshes of k-points, the list's energies can be several meV off.", "Learned potentials relaxed some other structures of this formula and put them higher, and DFT didn't calculate them, so one may still be lower.", "This is the lowest state found from 51 collinear starts. The list's distances and energies, per magnetic atom, are from rougher runs with fewer k-points, on the structure relaxed from parallel spins. With the full k-points, and relaxed only where that promised a gain, the best other state lies 6.6 meV per magnetic atom higher. The list leaves out further states, from +14.9 up. The atoms that count as magnetic here are 92% of the Sc."]}}